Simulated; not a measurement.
{"formula": "La2PtSn2", "space_group": "C2/m", "property": "Bader charges", "method": {"name": "r²SCAN, with Bader's analysis of the density", "program": "our DFT code", "known_error": "In our tests on over 100 crystals, our DFT code's and VASP's mean charges of an element differed by 0.01 e in the median, and by about 0.3 e at most, in perchlorates, where our DFT code's match a calculation with all the electrons."}, "notes": ["Sites are numbered by element in the order of the structure's list, and are given only where an element's atoms differ by 0.05 e or more.", "A Bader charge is not an oxidation state: in a salt it's usually smaller, and in an alloy it also counts how the atoms share the space.", "Our own script averages the atoms' charges, and gives any maximum of the density on a bond between two like atoms of a non-metal or metalloid to those atoms.", "Electrons between the atoms, as in an electride, count as an atom's unless the density has a maximum there.", "The values leave out spin–orbit coupling."], "caution": "The crystal's structure or ground state is in some doubt; see the notes after the results.", "structure": {"cell": {"a": 11.446, "b": 4.703, "c": 11.864, "beta": 120.52}, "sites": [["La", "4i", 0.0653, 0, 0.3742], ["La", "4i", 0.3257, 0, 0.8326], ["Pt", "4i", 0.3973, 0, 0.1686], ["Sn", "4i", 0.1063, 0, 0.9518], ["Sn", "4i", 0.3618, 0, 0.3831]], "relaxed_in": "r²SCAN", "starting_structure": "a guess, made by putting other elements into a known structure and scaling its cell"}, "values": {"mean_charges_e": {"La": 1.45, "Pt": -1.57, "Sn": -0.66}, "charges_of_unlike_sites_e": {"Sn1": -0.23, "Sn2": -1.09}, "mean_basin_volumes_Å3": {"La": 24.3, "Pt": 28.3, "Sn": 30.3}}, "ground_state": {"method": "r²SCAN", "program": "our DFT code", "energy_above_hull_meV_per_atom": 16, "magnetic_order": "none"}, "notes_on_the_results": {"notes": ["The remaining notes are on the crystal's structure and ground state.", "The crystal's relaxation moved far from the starting structure."]}, "run_times": {"this_property": ["Our DFT code, r²SCAN single point with Bader charges (10 atoms, 450 k-points): 33 s on 16 vCPUs (AMD EPYC)."]}}